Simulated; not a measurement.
{"formula": "K2TcO4", "space_group": "C2/m", "property": "altermagnetism and spin splitting", "method": {"name": "r²SCAN", "program": "dft", "known_error": "Its classing of a given order agreed with a second analysis for all 137 antiferromagnets in our tests, so it is as sure as the calculated order and structure."}, "notes": ["The remaining notes are on the crystal's structure and ground state.", "r²SCAN can choose the wrong magnetic order, or give one to a crystal that really has none."], "caution": "The crystal's structure or ground state is in some doubt; see the notes after the results.", "values": {"is_altermagnet": false, "largest_spin_moment_within_a_sphere_μB": 0.4}, "structure": {"cell": {"a": 12.445, "b": 6.06, "c": 7.441, "beta": 116.22}, "sites": [["K", "4i", 0.0129, 0, 0.2357], ["K", "4i", 0.3445, 0, 0.2478], ["Tc", "4i", 0.3225, 0, 0.7713], ["O", "4i", 0.1647, 0, 0.6319], ["O", "4i", 0.4149, 0, 0.6468], ["O", "8j", 0.1444, 0.2538, 0.0869]], "relaxed_in": "r²SCAN", "starting_structure": "a guess, made by putting other elements into another crystal's structure, and relaxing or resizing it with learned potentials"}, "ground_state": {"method": "r²SCAN", "program": "dft", "energy_above_hull_meV_per_atom": 0, "magnetic_order": "antiferromagnetic"}, "notes_on_the_results": {"notes": ["In the calculated order, spins are opposed in all of the Tc–Tc pairs at 4.22 Å and in half at 4.72 Å. The real crystal's pattern can be another.", "It isn't an altermagnet, since a translation takes one spin's atoms to the other's, which makes the two spins' bands the same at every k-point. None of the orders that were searched is one.", "The remaining notes are on the crystal's structure and ground state.", "Without a U, the gap in r²SCAN of a compound with moments on an open d shell can be several times too narrow."]}}